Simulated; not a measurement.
{"material": "P6₃/mmc Cr₂AlC(0001) on P2₁3 RuSi(100)", "family": "metals on semiconductors and insulators", "design": {"substrate": "RuSi", "film": "Cr2AlC", "fit": 1}, "method": "One abrupt interface between two stoichiometric slabs in vacuum, at 0 K, with the film strained to the substrate. Indices are on the axes of each space group's standard setting. Each crystal was relaxed beforehand in r²SCAN+rVV10 in VASP. The learned potential PET-MAD ranked its faces and endings, and with D3 chose the arrangement, and but for magnetic metals and some other magnets set the film's thinning and inner displacements and each slab's far face, which DFT holds as they are. r²SCAN+rVV10 in our DFT code (PAW, 480 eV, dipole correction) relaxed up to 6 Å on each side of the interface, and the same atoms of each slab alone, for up to three pairs of endings. The values are those of the pair with the highest work of separation less the cost of its two cuts, which is the potential's less what the bare slabs gain in DFT. Band edges are those of the unstrained bulk crystals in HSE06, plus any spin–orbit shift from r²SCAN in VASP, lined up by the atoms' potentials in each slab's middle, and followed to the interface along any field there.", "check_against_measurements": {"summary": "The barriers were compared with published measurements on 249 pairs, whatever face was measured and with a pair's two barriers related by its measured gap, and were 0.45 eV off for electrons and 0.53 for holes (root mean square), with the largest misses on wide gaps. Their differences between two substrates under one metal beat predicting none, though for electrons only narrowly without the gaps of over 5 eV, but those between two metals on one substrate didn't: they were 0.44 eV off against 0.38, though 70% of those measured at 0.2 eV or more had the right sign. The works were compared with those of 62 pairs, mostly from liquid drops on ceramics or glass and then raised by 28% (the median by which the solid metals' calculated surface energies exceed their liquids' measured surface tensions), and were 0.76 J/m² too high on average, most of all on nitrides, SiC and diamond, and their differences were worse than predicting none (1.04 against 0.54 J/m²). The dipole is unchecked. Where two metals' barriers were calculated to differ by 0.65 eV or more, the measured difference was typically a third of that, so a ranking of metals is the calculation's, and may not hold in real contacts. The 25 electron barriers that were calculated at 0.6 eV or less, with 1.5 eV or more for holes, were 0.5 eV too low on average. About a fifth of the library was added after this comparison: most of its magnets, ordered alloys and semimetals, every crystal of over 24 atoms, and those with Pr, Nd or a noble gas. Eleven electron barriers with those metals, seven of them Cr's, were then 0.77 eV off, or 0.43 without Cr on BN, which was 2.2 eV too low. Three more were stopped unfinished.", "properties": {"electron barrier": {"bar": "missed, with an error in a change of substrate of 0.63 eV, against a bar of 0.40 and 1.31 for predicting no change", "least_change_taken_as_resolved": "0.65 eV"}, "hole barrier": {"bar": "missed, with an error in a change of substrate of 0.80 eV, against a bar of 0.40 and 1.71 for predicting no change", "least_change_taken_as_resolved": "0.8 eV"}}, "failed": {"a barrier's change between two metals on one substrate": "an error of 0.44 eV, against a bar of 0.40 and 0.38 for predicting no change", "work of separation": "an error in a change of 1.04 J/m², against a bar of 0.45 and 0.54 for predicting no change"}}, "known_limit": "Against measurements of liquid metals on crystals with a gap, this method's works of separation did worse than predicting no change. They are those of ideal, clean faces, and can be many times the measured ones, above all on diamond, SiC and nitrides.", "warnings": ["Nothing tests whether the two crystals would react, or whether this interface could be grown. Other faces, endings or oxygen contents can give very different values."], "caution": "Some of these results are doubtful; see the notes after them.", "substrate": {"formula": "RuSi", "space_group": "P2_13", "lattice_lengths_A": [4.701, 4.701, 4.701], "face": "(100)", "cells_in_the_ending": 1, "outer_planes_before_relaxing": "RuSi, RuSi at 1.1 Å, RuSi at 2.4 Å", "hse06_gap_eV": 0.7, "r2scan_rvv10_gap_without_spin_orbit_coupling_eV": 0.3, "spin_orbit_coupling_included": true, "bare_ionisation_energy_eV": 4.97, "bare_electron_affinity_eV": 4.28}, "film": {"formula": "Cr2AlC", "space_group": "P6_3/mmc", "lattice_lengths_A": [2.824, 2.824, 12.603], "face": "(0001)", "cells_in_the_ending": 1, "outer_planes_before_relaxing": "Cr, C at 1.1 Å, Cr at 2.1 Å", "note": "The lattice lengths are the unstrained crystal's, and the bare levels the strained film's.", "bare_work_function_eV": 4.77}, "fit": "10 cells of Cr₂AlC(0001) on 3 of RuSi(100), with [1-100] along [010], in 66.3 Å² and 200 atoms; the film is strained by −0.1% and −3.9% in the plane and +1.0% along its normal", "values": {"electron_barrier_eV": 0.42, "hole_barrier_eV": 0.27, "work_of_separation_J_per_m2": 4.83, "shortest_distance_across_A": 2.34, "interface_dipole_eV": 0.07}, "standard_errors": {}, "definitions": {"electron_barrier_eV": "The substrate's conduction edge less the Fermi level.", "hole_barrier_eV": "The Fermi level less the substrate's valence edge.", "work_of_separation_J_per_m2": "The energy to part the interface into two relaxed slabs, with the film still strained.", "shortest_distance_across_A": "The shortest distance between an atom of the substrate and one of the film.", "interface_dipole_eV": "How far joining raises the film's levels against the substrate's, from where a common vacuum level puts them."}, "search": ["the learned potential PET-MAD, with D3's dispersion, relaxed 32 placings of 2 pairs of endings, and has a work of separation of 5.00 J/m² for this one", "RuSi ends, before relaxing and in one cell of its face, in RuSi, RuSi at 1.1 Å, RuSi at 2.4 Å", "Cr₂AlC ends, before relaxing and in one cell of its face, in Cr, C at 1.1 Å, Cr at 2.1 Å"], "other_endings": ["in the same DFT with Cr₂AlC ending in Al, Cr at 2.1 Å, which ranks 0.93 J/m² behind: electron barrier 0.44 eV, hole barrier 0.26 eV, dipole −0.25 eV and work of separation 3.85 J/m² (its joined cell's furthest atom, of Al, moved 0.30 Å; less sure, for states deep in a bare slab's gap)"], "bonding": "shortest distance across 2.34 Å (Cr–Ru, the film's atom first); contacts within 1.17 times their covalent radii and 0.7 Å of both atoms' shortest: Cr–Ru 22.6 per nm² at 2.34–3.15 Å, Cr–Si 19.6 per nm² at 2.40–2.86 Å", "structure": {"cell_A": [[4.701, 0.0, 0.0], [0.0, 14.104, 0.0], [0.0, 0.0, 48.0]], "symbols": "Ru Si Si Ru Ru Si Si Ru Ru Si Si Ru Ru Si Si Ru Ru Si Si Ru Ru Si Si Ru Ru Si Si Ru Ru Si Si Ru Ru Si Si Ru Ru Si Si Ru Ru Si Si Ru Ru Si Si Ru Ru Si Si Ru Ru Si Si Ru Ru Si Si Ru Ru Si Si Ru Ru Si Si Ru Ru Si Si Ru Ru Si Si Ru Ru Si Si Ru Ru Si Si Ru Ru Si Si Ru Ru Si Si Ru Ru Si Si Ru Ru Si Si Ru Ru Si Si Ru Ru Si Si Ru Ru Si Si Ru Ru Si Si Ru Ru Si Si Ru Al Cr C Cr Al Cr C Cr Al Cr C Cr Al Cr C Cr Al Cr C Cr Al Cr C Cr Al Cr C Cr Al Cr C Cr Al Cr C Cr Al Cr C Cr Al Cr C Cr Al Cr C Cr Al Cr C Cr Al Cr C Cr Al Cr C Cr Al Cr C Cr Al Cr C Cr Al Cr C Cr Al Cr C Cr Al Cr C Cr", "substrate_atoms": 120, "positions_from_the_learned_potential_A": [[0.49, 2.01, 6.77], [2.88, 2.8, 6.8], [0.42, 4.34, 7.5], [2.85, 0.48, 7.65], [1.84, 2.91, 8.99], [4.28, 1.94, 8.99], [1.95, 0.43, 9.87], [4.15, 4.15, 10.01], [0.55, 1.79, 11.22], [2.77, 2.77, 11.38], [0.41, 4.29, 12.2], [2.92, 0.56, 12.35], [1.79, 2.92, 13.57], [4.29, 1.94, 13.72], [1.94, 0.41, 14.55], [4.14, 4.14, 14.7], [0.56, 1.79, 15.92], [2.76, 2.76, 16.07], [0.41, 4.29, 16.9], [2.92, 0.56, 17.05], [1.79, 2.92, 18.27], [4.29, 1.94, 18.42], [1.94, 0.41, 19.25], [4.14, 4.14, 19.4], [0.56, 1.79, 20.62], [2.76, 2.76, 20.77], [0.41, 4.29, 21.6], [2.92, 0.56, 21.75], [1.79, 2.92, 22.97], [4.29, 1.94, 23.12], [1.93, 0.44, 23.95], [4.13, 4.13, 24.09], [0.59, 1.83, 25.35], [2.75, 2.82, 25.56], [0.44, 4.23, 26.26], [2.91, 0.61, 26.41], [1.7, 2.78, 27.92], [4.14, 1.86, 28.17], [1.8, 0.33, 28.51], [4.07, 4.28, 28.5], [0.49, 6.71, 6.77], [2.88, 7.5, 6.8], [0.42, 9.04, 7.5], [2.85, 5.18, 7.65], [1.84, 7.62, 8.99], [4.28, 6.64, 8.99], [1.95, 5.13, 9.87], [4.15, 8.85, 10.01], [0.55, 6.49, 11.22], [2.77, 7.47, 11.38], [0.41, 8.99, 12.2], [2.92, 5.27, 12.35], [1.79, 7.62, 13.57], [4.29, 6.64, 13.72], [1.94, 5.11, 14.55], [4.14, 8.84, 14.7], [0.56, 6.49, 15.92], [2.76, 7.46, 16.07], [0.41, 8.99, 16.9], [2.92, 5.27, 17.05], [1.79, 7.62, 18.27], [4.29, 6.64, 18.42], [1.94, 5.11, 19.25], [4.14, 8.84, 19.4], [0.56, 6.49, 20.62], [2.76, 7.46, 20.77], [0.41, 8.99, 21.6], [2.92, 5.27, 21.75], [1.79, 7.62, 22.97], [4.29, 6.64, 23.12], [1.91, 5.12, 23.93], [4.15, 8.83, 24.06], [0.54, 6.5, 25.33], [2.75, 7.47, 25.45], [0.49, 8.93, 26.21], [2.82, 5.24, 26.34], [1.82, 7.53, 27.73], [4.19, 6.64, 27.95], [1.67, 5.22, 28.48], [4.28, 8.99, 28.54], [0.49, 11.41, 6.77], [2.88, 12.2, 6.8], [0.42, 13.74, 7.5], [2.85, 9.88, 7.65], [1.84, 12.32, 8.99], [4.28, 11.34, 8.99], [1.95, 9.84, 9.87], [4.15, 13.55, 10.01], [0.55, 11.19, 11.22], [2.77, 12.17, 11.38], [0.41, 13.69, 12.2], [2.92, 9.97, 12.35], [1.79, 12.32, 13.57], [4.29, 11.34, 13.72], [1.94, 9.82, 14.55], [4.14, 13.54, 14.7], [0.56, 11.19, 15.92], [2.76, 12.17, 16.07], [0.41, 13.69, 16.9], [2.92, 9.97, 17.05], [1.79, 12.32, 18.27], [4.29, 11.34, 18.42], [1.94, 9.82, 19.25], [4.14, 13.54, 19.4], [0.56, 11.19, 20.62], [2.76, 12.17, 20.77], [0.41, 13.69, 21.6], [2.92, 9.97, 21.75], [1.79, 12.32, 22.97], [4.29, 11.34, 23.12], [1.94, 9.82, 23.92], [4.15, 13.56, 24.1], [0.58, 11.19, 25.31], [2.78, 12.17, 25.44], [0.48, 13.69, 26.25], [2.92, 9.93, 26.31], [1.86, 12.18, 27.67], [4.33, 11.27, 27.85], [1.9, 9.86, 28.47], [4.18, 13.52, 28.57], [3.87, 4.16, 41.23], [3.09, 5.57, 39.05], [2.32, 4.16, 37.97], [3.89, 4.16, 36.87], [3.12, 5.57, 34.76], [3.92, 4.17, 32.64], [2.34, 4.16, 31.58], [3.07, 5.57, 30.47], [3.87, 6.98, 41.23], [3.09, 8.39, 39.05], [2.32, 6.98, 37.97], [3.89, 6.98, 36.87], [3.13, 8.39, 34.76], [3.88, 6.97, 32.63], [2.27, 6.97, 31.55], [3.03, 8.4, 30.5], [1.52, 5.57, 41.23], [0.74, 6.98, 39.05], [4.67, 5.57, 37.97], [1.54, 5.57, 36.87], [0.77, 6.97, 34.76], [1.53, 5.57, 32.64], [4.68, 5.59, 31.52], [0.71, 7.01, 30.36], [3.87, 9.8, 41.23], [3.09, 11.21, 39.05], [2.32, 9.8, 37.97], [3.89, 9.8, 36.87], [3.13, 11.22, 34.77], [3.89, 9.83, 32.67], [2.32, 9.81, 31.6], [3.07, 11.15, 30.28], [1.52, 8.39, 41.23], [0.74, 9.8, 39.05], [4.67, 8.39, 37.97], [1.54, 8.39, 36.87], [0.77, 9.8, 34.76], [1.53, 8.37, 32.67], [4.64, 8.37, 31.58], [0.72, 9.79, 30.58], [3.87, 12.62, 41.23], [3.09, 14.03, 39.05], [2.32, 12.62, 37.97], [3.89, 12.62, 36.87], [3.14, 14.03, 34.76], [3.92, 12.61, 32.66], [2.35, 12.6, 31.56], [3.09, 14.05, 30.59], [1.52, 11.21, 41.23], [0.74, 12.62, 39.05], [4.67, 11.21, 37.97], [1.54, 11.21, 36.87], [0.78, 12.62, 34.77], [1.57, 11.23, 32.65], [4.65, 11.24, 31.52], [0.79, 12.63, 30.45], [3.87, 1.34, 41.23], [3.09, 2.75, 39.05], [2.32, 1.34, 37.97], [3.89, 1.34, 36.87], [3.14, 2.75, 34.76], [3.92, 1.36, 32.66], [2.31, 1.36, 31.6], [3.08, 2.75, 30.45], [1.52, 14.03, 41.23], [0.74, 1.34, 39.05], [4.67, 14.03, 37.97], [1.54, 14.03, 36.87], [0.78, 1.34, 34.77], [1.55, 14.03, 32.68], [0.01, 14.03, 31.59], [0.76, 1.34, 30.39], [1.52, 2.75, 41.23], [0.74, 4.16, 39.05], [4.67, 2.75, 37.97], [1.54, 2.75, 36.87], [0.78, 4.16, 34.76], [1.55, 2.75, 32.67], [4.67, 2.74, 31.57], [0.76, 4.12, 30.49]], "relaxed_positions_A": [[0.49, 2.01, 6.77], [2.88, 2.8, 6.8], [0.42, 4.34, 7.5], [2.85, 0.48, 7.65], [1.84, 2.91, 8.99], [4.28, 1.94, 8.99], [1.95, 0.43, 9.87], [4.15, 4.15, 10.01], [0.55, 1.79, 11.22], [2.77, 2.77, 11.38], [0.41, 4.29, 12.2], [2.92, 0.56, 12.35], [1.79, 2.92, 13.57], [4.29, 1.94, 13.72], [1.94, 0.41, 14.55], [4.14, 4.14, 14.7], [0.56, 1.79, 15.92], [2.76, 2.76, 16.07], [0.41, 4.29, 16.9], [2.92, 0.56, 17.05], [1.79, 2.92, 18.27], [4.29, 1.94, 18.42], [1.94, 0.41, 19.25], [4.14, 4.14, 19.4], [0.56, 1.79, 20.62], [2.76, 2.76, 20.77], [0.41, 4.29, 21.6], [2.92, 0.56, 21.75], [1.79, 2.92, 22.97], [4.29, 1.94, 23.12], [1.93, 0.43, 23.97], [4.12, 4.13, 24.09], [0.57, 1.82, 25.34], [2.74, 2.82, 25.59], [0.47, 4.25, 26.27], [2.91, 0.61, 26.42], [1.67, 2.78, 27.93], [4.09, 1.85, 28.24], [1.77, 0.33, 28.52], [4.07, 4.26, 28.51], [0.49, 6.71, 6.77], [2.88, 7.5, 6.8], [0.42, 9.04, 7.5], [2.85, 5.18, 7.65], [1.84, 7.62, 8.99], [4.28, 6.64, 8.99], [1.95, 5.13, 9.87], [4.15, 8.85, 10.01], [0.55, 6.49, 11.22], [2.77, 7.47, 11.38], [0.41, 8.99, 12.2], [2.92, 5.27, 12.35], [1.79, 7.62, 13.57], [4.29, 6.64, 13.72], [1.94, 5.11, 14.55], [4.14, 8.84, 14.7], [0.56, 6.49, 15.92], [2.76, 7.46, 16.07], [0.41, 8.99, 16.9], [2.92, 5.27, 17.05], [1.79, 7.62, 18.27], [4.29, 6.64, 18.42], [1.94, 5.11, 19.25], [4.14, 8.84, 19.4], [0.56, 6.49, 20.62], [2.76, 7.46, 20.77], [0.41, 8.99, 21.6], [2.92, 5.27, 21.75], [1.79, 7.62, 22.97], [4.29, 6.64, 23.12], [1.91, 5.11, 23.94], [4.15, 8.83, 24.06], [0.55, 6.49, 25.31], [2.77, 7.48, 25.47], [0.49, 8.95, 26.22], [2.86, 5.26, 26.36], [1.79, 7.56, 27.7], [4.18, 6.62, 28.05], [1.68, 5.23, 28.51], [4.27, 8.95, 28.57], [0.49, 11.41, 6.77], [2.88, 12.2, 6.8], [0.42, 13.74, 7.5], [2.85, 9.88, 7.65], [1.84, 12.32, 8.99], [4.28, 11.34, 8.99], [1.95, 9.84, 9.87], [4.15, 13.55, 10.01], [0.55, 11.19, 11.22], [2.77, 12.17, 11.38], [0.41, 13.69, 12.2], [2.92, 9.97, 12.35], [1.79, 12.32, 13.57], [4.29, 11.34, 13.72], [1.94, 9.82, 14.55], [4.14, 13.54, 14.7], [0.56, 11.19, 15.92], [2.76, 12.17, 16.07], [0.41, 13.69, 16.9], [2.92, 9.97, 17.05], [1.79, 12.32, 18.27], [4.29, 11.34, 18.42], [1.94, 9.82, 19.25], [4.14, 13.54, 19.4], [0.56, 11.19, 20.62], [2.76, 12.17, 20.77], [0.41, 13.69, 21.6], [2.92, 9.97, 21.75], [1.79, 12.32, 22.97], [4.29, 11.34, 23.12], [1.95, 9.81, 23.94], [4.14, 13.55, 24.1], [0.59, 11.18, 25.29], [2.79, 12.17, 25.46], [0.47, 13.7, 26.28], [2.94, 9.94, 26.34], [1.84, 12.19, 27.66], [4.32, 11.26, 27.92], [1.9, 9.87, 28.51], [4.15, 13.52, 28.59], [3.84, 4.15, 41.24], [3.06, 5.56, 39.06], [2.29, 4.15, 37.98], [3.87, 4.15, 36.88], [3.11, 5.56, 34.78], [3.88, 4.16, 32.66], [2.31, 4.14, 31.62], [3.06, 5.53, 30.53], [3.84, 6.97, 41.24], [3.06, 8.38, 39.06], [2.29, 6.97, 37.98], [3.87, 6.97, 36.88], [3.11, 8.37, 34.78], [3.85, 6.95, 32.66], [2.26, 6.95, 31.57], [2.99, 8.39, 30.53], [1.49, 5.56, 41.24], [0.71, 6.97, 39.06], [4.64, 5.56, 37.98], [1.52, 5.56, 36.88], [0.75, 6.96, 34.79], [1.51, 5.55, 32.68], [4.67, 5.59, 31.54], [0.71, 7.01, 30.41], [3.84, 9.79, 41.24], [3.06, 11.2, 39.06], [2.29, 9.79, 37.98], [3.87, 9.79, 36.88], [3.11, 11.21, 34.78], [3.86, 9.81, 32.69], [2.29, 9.79, 31.63], [3.02, 11.16, 30.4], [1.49, 8.38, 41.24], [0.71, 9.79, 39.06], [4.64, 8.38, 37.98], [1.52, 8.38, 36.88], [0.76, 9.79, 34.79], [1.49, 8.35, 32.69], [4.61, 8.36, 31.61], [0.7, 9.77, 30.6], [3.84, 12.61, 41.24], [3.06, 14.02, 39.06], [2.29, 12.61, 37.98], [3.87, 12.61, 36.88], [3.12, 14.02, 34.78], [3.87, 12.61, 32.67], [2.31, 12.6, 31.6], [3.04, 14.04, 30.58], [1.49, 11.2, 41.24], [0.71, 12.61, 39.06], [4.64, 11.2, 37.98], [1.52, 11.2, 36.88], [0.75, 12.61, 34.79], [1.51, 11.22, 32.69], [4.63, 11.22, 31.55], [0.77, 12.62, 30.48], [3.84, 1.33, 41.24], [3.06, 2.74, 39.06], [2.29, 1.33, 37.98], [3.87, 1.33, 36.88], [3.11, 2.74, 34.78], [3.88, 1.34, 32.67], [2.27, 1.34, 31.63], [3.05, 2.74, 30.5], [1.49, 14.02, 41.24], [0.71, 1.33, 39.06], [4.64, 14.02, 37.98], [1.52, 14.02, 36.88], [0.76, 1.33, 34.79], [1.51, 14.02, 32.7], [-0.03, 14.03, 31.58], [0.74, 1.34, 30.44], [1.49, 2.74, 41.24], [0.71, 4.15, 39.06], [4.64, 2.74, 37.98], [1.52, 2.74, 36.88], [0.76, 4.15, 34.79], [1.51, 2.74, 32.69], [4.64, 2.73, 31.58], [0.74, 4.12, 30.51]], "largest_force_eV_per_A": 0.079}, "notes_on_the_results": {"warnings": ["Alone, the slab of RuSi has states deep in its gap, as a face that isn't fully reconstructed does. Its bare levels, the dipole and the work may therefore be far from a real surface's."]}, "run_times": ["structure search with the learned potential PET-MAD and D3 (200 atoms): 323 s on 16 vCPUs (AMD EPYC).", "r²SCAN+rVV10 potentials and edges of a bulk crystal in our DFT code (8 atoms): 6 s on 16 vCPUs (AMD EPYC).", "HSE06 band edges of a bulk crystal in our DFT code (8 atoms): 9 s on 16 vCPUs (AMD EPYC).", "r²SCAN+rVV10 relaxation of a slab in our DFT code, 5 runs (80 to 200 atoms): 33 to 1,146 s each on 16 vCPUs (AMD EPYC, Intel Xeon).", "r²SCAN+rVV10 single point of a slab in our DFT code, 5 runs (80 to 200 atoms): 19 to 666 s each on 16 vCPUs (AMD EPYC, Intel Xeon)."]}